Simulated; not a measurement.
{"formula": "BaB2S6", "space_group": "Cmce", "property": "phonon spectrum", "method": {"name": "harmonic phonons by finite displacements in r²SCAN", "program": "The DFT code for the forces and phonopy 4.13 for the interpolation, with our own scripts for the force constants and sums", "known_error": "In our tests of r²SCAN on insulators without moments, the highest optical frequency at Γ, without any longitudinal shift, was typically 1.3% from the measured one (91 crystals) and the entropy at 298 K 1.2% (62), with nine in ten within about 6 and 4%, but one soft polar mode was 30% too low."}, "notes": ["The force constants are from frozen waves at 6 distinct wavevectors, on a superlattice that is at least 12 Å across.", "The LO–TO splitting is from Born charges and ε∞ found by perturbation theory with r²SCAN.", "The sums over the modes are given whether or not the crystal survives to each temperature, and leave out anharmonicity and thermal expansion.", "An instability between the calculated wavevectors could be missed, as could a weak one to a uniform strain.", "The Debye temperature is that of a Debye spectrum with the same mean frequency, and can lie far from the usual one, which rests on the sound waves.", "The dispersion's lines are in the reciprocal axes of the conventional cell, and run from Γ up to the wave that doubles the primitive cell. A point with * is interpolated, which is least sure for the lowest branches, and can make a real mode imaginary. At ζ = 0 the longitudinal modes have their shift for that direction.", "Wavevectors q are in the reciprocal axes of the conventional cell.", "The remaining notes are on the crystal's structure and ground state.", "The gap in r²SCAN is typically 20 to 30% too narrow, by our tests."], "structure": {"cell": {"a": 10.687, "b": 7.316, "c": 9.906}, "sites": [["Ba", "4a", 0, 0, 0], ["B", "8d", 0.3857, 0, 0], ["S", "8f", 0, 0.091, 0.3649], ["S", "16g", 0.2115, 0.1872, 0.5855]], "relaxed_in": "r²SCAN", "starting_structure": "a guess, made by putting other elements into another crystal's structure, and relaxing or resizing it with learned potentials"}, "values": {"has_imaginary_modes": false, "highest_frequency_cm-1": 762, "optical_frequencies_at_gamma_cm-1": [25, 33, 35, 42, 74, 74, 94, 102, 103, 106, 110, 161, 163, 163, 166, 168, 176, 184, 187, 230, 234, 245, 247, 248, 252, 283, 287, 307, 313, 339, 342, 374, 377, 418, 420, 492, 495, 497, 500, 616, 619, 626, 626, 656, 659, 696, 700, 703, 706, 718, 721], "frequencies_at_zone_boundary_cm-1": {"q = (0, 0, 1/2)": [18, 18, 24, 24, 36, 36, 74, 74, 76, 76, 105, 105, 108, 108, 161, 161, 166, 166, 174, 174, 182, 182, 232, 232, 246, 246, 251, 251, 285, 285, 310, 310, 341, 341, 376, 376, 419, 419, 495, 495, 498, 498, 617, 617, 626, 626, 658, 658, 703, 703, 703, 703, 719, 719], "q = (1, 0, 0)": [32, 33, 74, 74, 77, 77, 81, 90, 93, 97, 99, 107, 117, 138, 158, 158, 159, 163, 164, 166, 196, 197, 210, 211, 247, 252, 264, 264, 289, 295, 297, 303, 310, 314, 402, 404, 404, 405, 491, 492, 497, 498, 608, 609, 638, 639, 647, 662, 669, 675, 711, 717, 755, 762], "q = (1, 0, 1/2)": [35, 35, 76, 76, 76, 76, 88, 88, 97, 97, 98, 98, 129, 129, 158, 158, 161, 161, 165, 165, 197, 197, 210, 210, 250, 250, 264, 264, 292, 292, 300, 300, 312, 312, 403, 403, 404, 404, 494, 494, 495, 495, 608, 608, 638, 638, 654, 654, 672, 672, 713, 713, 759, 759], "q = (1/2, 1/2, 0)": [36, 36, 56, 56, 70, 70, 79, 79, 92, 92, 110, 110, 126, 126, 134, 134, 161, 161, 170, 170, 193, 193, 233, 233, 245, 245, 254, 254, 293, 293, 302, 302, 326, 326, 389, 389, 410, 410, 492, 492, 498, 498, 613, 613, 635, 635, 670, 670, 683, 683, 714, 714, 733, 733], "q = (1/2, 1/2, 1/2)": [38, 38, 57, 57, 73, 73, 86, 86, 92, 92, 106, 106, 126, 126, 134, 134, 161, 161, 170, 170, 193, 193, 233, 233, 245, 245, 254, 254, 293, 293, 301, 301, 326, 326, 389, 389, 410, 410, 494, 494, 495, 495, 613, 613, 635, 635, 670, 670, 681, 681, 714, 714, 733, 733]}, "dispersion_cm-1": {"(ζ, 0, 0)": {"ζ = 0": [0, 0, 0, 25, 33, 35, 42, 74, 94, 98, 102, 103, 106, 110, 161, 163, 165, 166, 168, 176, 184, 187, 233, 234, 245, 247, 248, 252, 283, 287, 307, 313, 339, 342, 375, 377, 418, 420, 492, 495, 497, 500, 616, 619, 626, 656, 659, 665, 696, 700, 703, 706, 718, 721], "ζ = 1/2*": [24, 32, 49, 56, 61, 65, 67, 94, 97, 97, 108, 114, 120, 121, 140, 150, 158, 160, 165, 166, 185, 188, 234, 235, 246, 248, 253, 256, 283, 287, 314, 316, 317, 321, 389, 390, 414, 416, 491, 494, 497, 499, 611, 612, 638, 651, 652, 664, 671, 678, 716, 717, 737, 742], "ζ = 1": [32, 33, 74, 74, 77, 77, 81, 90, 93, 97, 99, 107, 117, 138, 158, 158, 159, 163, 164, 166, 196, 197, 210, 211, 247, 252, 264, 264, 289, 295, 297, 303, 310, 314, 402, 404, 404, 405, 491, 492, 497, 498, 608, 609, 638, 639, 647, 662, 669, 675, 711, 717, 755, 762]}, "(0, ζ, 0)": {"ζ = 0": [0, 0, 0, 25, 33, 35, 42, 74, 75, 94, 102, 106, 107, 131, 161, 163, 163, 165, 168, 176, 184, 187, 230, 234, 245, 247, 248, 253, 283, 290, 307, 313, 339, 342, 374, 377, 418, 420, 492, 495, 497, 500, 616, 619, 626, 626, 659, 680, 696, 700, 706, 711, 718, 721], "ζ = 1/2*": [30, 37, 58, 60, 61, 86, 87, 98, 99, 110, 119, 123, 125, 126, 128, 133, 137, 142, 147, 154, 202, 210, 225, 227, 249, 254, 258, 258, 287, 292, 294, 300, 330, 330, 387, 390, 410, 411, 491, 492, 497, 498, 611, 614, 633, 637, 667, 677, 680, 684, 713, 714, 733, 733], "ζ = 1": [32, 33, 74, 74, 77, 77, 81, 90, 93, 97, 99, 107, 117, 138, 158, 158, 159, 163, 164, 166, 196, 197, 210, 211, 247, 252, 264, 264, 289, 295, 297, 303, 310, 314, 402, 404, 404, 405, 491, 492, 497, 498, 608, 609, 638, 639, 647, 662, 669, 675, 711, 717, 755, 762]}, "(0, 0, ζ)": {"ζ = 0": [0, 0, 0, 26, 33, 35, 61, 74, 75, 94, 103, 105, 107, 110, 161, 163, 163, 165, 168, 176, 184, 187, 230, 234, 245, 247, 249, 252, 283, 287, 307, 313, 339, 342, 374, 377, 418, 420, 492, 495, 497, 500, 616, 619, 626, 626, 656, 659, 700, 703, 703, 706, 718, 721], "ζ = 1/4*": [10, 13, 24, 26, 32, 35, 64, 74, 74, 89, 104, 106, 107, 109, 161, 162, 166, 167, 167, 177, 182, 185, 231, 233, 245, 247, 249, 252, 284, 287, 308, 312, 339, 342, 374, 377, 419, 420, 493, 496, 497, 499, 616, 618, 626, 626, 657, 659, 701, 703, 703, 705, 718, 720], "ζ = 1/2": [18, 18, 24, 24, 36, 36, 74, 74, 76, 76, 105, 105, 108, 108, 161, 161, 166, 166, 174, 174, 182, 182, 232, 232, 246, 246, 251, 251, 285, 285, 310, 310, 341, 341, 376, 376, 419, 419, 495, 495, 498, 498, 617, 617, 626, 626, 658, 658, 703, 703, 703, 703, 719, 719]}}, "density_of_states": {"bin_width_cm-1": 40, "percent_of_modes": [4, 7, 12, 10, 6, 4, 7, 8, 3, 4, 4, 0, 7, 0, 0, 6, 7, 6, 3, 0]}, "mean_frequency_cm-1": 322, "mean_frequency_by_element_cm-1": {"Ba": 67, "B": 608, "S": 270}, "debye_temperature_of_the_mean_frequency_K": 619, "widest_gap_cm-1": 108, "branch_groups": [{"branches": 28, "range_cm-1": [0, 264], "kinetic_energy_percent": {"S": 74, "Ba": 21}}, {"branches": 6, "range_cm-1": [279, 342], "kinetic_energy_percent": {"S": 94}}, {"branches": 4, "range_cm-1": [374, 420], "kinetic_energy_percent": {"S": 99}}, {"branches": 4, "range_cm-1": [491, 500], "kinetic_energy_percent": {"S": 99}}, {"branches": 2, "range_cm-1": [608, 619], "kinetic_energy_percent": {"B": 90}}, {"branches": 10, "range_cm-1": [626, 762], "kinetic_energy_percent": {"B": 86, "S": 14}}], "zero_point_energy_meV_per_atom": 60.0, "vibrational_free_energy_meV_per_atom": {"50 K": 59, "100 K": 56, "200 K": 43, "298 K": 21, "600 K": -82, "1000 K": -275}, "vibrational_entropy_J_per_K_mol_atoms": {"50 K": 3.2, "100 K": 8.4, "200 K": 17.6, "298 K": 24.8, "600 K": 40.0, "1000 K": 52.2}, "isochoric_heat_capacity_J_per_K_mol_atoms": {"50 K": 5.1, "100 K": 10.2, "200 K": 16.3, "298 K": 19.7, "600 K": 23.3, "1000 K": 24.3}, "isochoric_specific_heat_at_298_K_J_per_g_K": 0.504, "mean_on_site_force_constant_N_per_m": {"Ba": 46, "B": 255, "S": 184}, "rms_displacement_along_one_axis_at_298_K_Å": {"Ba": 0.153, "B": 0.11, "S": 0.117}, "rms_displacement_along_one_axis_at_0_K_Å": {"Ba": 0.048, "B": 0.06, "S": 0.054}, "rms_displacement_by_axis_at_298_K_Å": {"Ba": {"a": 0.123, "b": 0.106, "c": 0.21}, "B": {"a": 0.095, "b": 0.1, "c": 0.131}, "S": {"a": 0.113, "b": 0.111, "c": 0.125}}}, "ground_state": {"method": "r²SCAN", "program": "dft", "energy_above_hull_meV_per_atom": 0, "magnetic_order": "none"}, "notes_on_the_results": {"notes": ["The optical frequencies at Γ are without the shift of the longitudinal modes, which takes none above the highest.", "The zone's boundary is listed only where a wave doubles the cell. The softest mode there has 55% of its kinetic energy on S and 39% on Ba, and moves the atoms mostly along b."]}, "run_times": {"this_property": ["r²SCAN single point (18 atoms, 64 k-points): 22 s on 4 vCPUs (AMD EPYC).", "r²SCAN single point, 72 runs: from 9 s (18 atoms, 64 k-points) to 26 s (36 atoms, 32 k-points) on 16 vCPUs (AMD EPYC), summing to 22 min.", "r²SCAN DFPT permittivity and Born charges with their ground state (18 atoms, 48 k-points, further k-points of its own for the field's response): 17 s on 16 vCPUs (AMD EPYC).", "phonopy, phonon spectrum and thermal properties from given force constants (18 atoms): 3 s on 4 vCPUs (AMD EPYC).", "phonopy, phonon density of states from given force constants (18 atoms): 2 s on 4 vCPUs (AMD EPYC).", "phonopy, phonon dispersion from given force constants (18 atoms): 2 s on 4 vCPUs (AMD EPYC).", "Together these used 6.1 vCPU-hours."]}}